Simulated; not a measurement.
{"subject": "Diffusion of Ta along the Σ5 (001) twist boundary of Rh (fcc)", "series": ["Solutes and the host's own atoms diffusing along the Σ5 (001) twist boundary of Rh (fcc), in which the moving element changes", "Diffusion of Ta along grain boundaries of Rh (fcc), in which the boundary changes", "Diffusion of Ta along the Σ5 (001) twist boundary of metals, in which the host changes"], "method": "Plane-wave PAW r²SCAN, at a cutoff of 450 eV, with no spin–orbit coupling, zero-point energy, tunnelling or entropy. The periodic cell has 150 sites and one defect, 8.5 Å from its images. Its size is fixed, as are the atoms at its second boundary, 13.6 Å away on one side and 15.4 Å on the other side. The perfect crystal's cell has 108 sites, and meshes that are about as dense. A learned potential proposed the defect's forms and the hops between them, some of several atoms at once, within about 4.5 Å of the boundary. An optimiser of ours then relaxed on r²SCAN's forces the forms that might be lowest, and the forms and saddles of the lowest routes, aiming at 0.03 eV/Å, on 5 k-points and with a Gaussian smearing of 0.25 eV. Those runs had no spin. It passed by those of the host's hops that the potential, corrected by the case's DFT results, put about 0.3 eV or more under their route's top. For some lesser hop it found only a path that stays under the route's top, and no saddle. Hops in which atoms pass from site to site in a ring round the cell were left out. Each relaxed hop was traced from end to end, in steps that move no atom by more than about 1 Å, so a short one may have no points but its ends and its top. No frequencies were calculated. Each energy is a single point on 27 k-points, with a search for lower electronic states, extrapolated from a smearing of 0.15 eV. There the program solves a few k-points and interpolates to the rest, and the search's trials take a coarser mesh. The other methods are such single points on r²SCAN's deciding structures, on 27 k-points, scaled to their own volume of Rh: PBEsol (360 eV, lengths × 0.9943) and RPBE (360 eV, lengths × 1.0142). Lengths, charges and moments are r²SCAN's. A route is a chain of hops that carries Ta on without end, at least partly along the named direction, and its migration barrier is its highest point over that defect's lowest form. A guest and its vacancy or extra atom travel together, within about half the cell's width, so routes on which they part are left out. Each activation energy counts from the lowest state in its own cell, so where the boundary binds the mover it can have a higher one than the crystal and still carry more. An activation energy adds the cost of forming that defect from the lowest state of Ta in the same cell, with the host's atoms taken from or given to the perfect crystal.", "known_errors": "In random cases without a gap, a second search, twice as hard and on another potential, changed the easiest direction's value by 0.03 eV on average (2% of the mean value), and by over 0.1 eV in 4 of 32, and the other direction's by 0.02 eV on average (1% of the mean value), and by over 0.1 eV in 3 of 32. In tests, mostly of metals' grain boundaries, a new search in a cell of about twice the area changed the easiest direction's value by 0.15 eV on average (8% of the mean value), and by over 0.1 eV in 7 of 12, and the other direction's by 0.13 eV on average (6% of the mean value), and by over 0.1 eV in 3 of 11. One ordered boundary or interface at 0 K isn't a real one, which is more disordered and has many routes.", "lab_check": "This sort missed its lab check, of activation energies in metals. Differences between guests in one metal were off by 0.41 eV, or 148% of their measured size. Differences between metals' self-diffusion were off by 0.50 eV, or 54% of their measured size. Most guests' measurements are of the triple product, which includes segregation, and were compared with the route's top over the guest in the perfect crystal. The median of three of our higher-energy boundaries stood for a polycrystal. Each was taken in its easiest direction, though a real polycrystal needs the harder ones too.", "clean_boundary": {"method": "r²SCAN", "crystal": "fcc", "sigma": 5, "disorientation_deg": 36.87, "energy_J_m2": 1.203, "excess_volume_A": 0.25, "work_of_separation_J_m2": 4.09, "roomiest_hole_radius_A": 2.0, "roomiest_hole_radius_in_the_bulk_A": 1.9, "repeat_in_coincidence_cells": 1, "found_by": "A search of 1,241 trials on interatomic potentials, ranked by the learned PET-MAD, varied the grains' slide, the boundary's number of atoms and its repeat, at the crystal's composition. r²SCAN relaxed the lowest candidates, and this is the lowest of those that ended soundly, or the simplest that ties with it. Another form lies within 3% of its energy."}, "doubts": ["Some of these results are doubtful; see the notes after them."], "in_the_perfect_crystal": [{"defect": "Ta on a site", "searched": {"PET-MAD": {"starts": 5, "forms": 1}, "r²SCAN": {"forms": 1}}, "forms": [{"form": "A", "Ta": {"neighbours_A": {"Rh": [2.69, 2.69, 2.69, 2.69, 2.69, 2.69, 2.69, 2.69, 2.69, 2.69, 2.69, 2.69]}, "next_atom_beyond_those_A": 3.8, "Voronoi_volume_A3": 13.7, "from_the_nearest_Rh_site_A": 0.0, "Bader_charge_e": 1.62}, "over_the_lowest_form_eV": {"r²SCAN": 0.0}}], "lowest_form_over_the_lowest_state_of_Ta_here_eV": {"r²SCAN": 0.0, "PBEsol": 0.0, "RPBE": 0.0}}, {"defect": "Ta in place of Rh, with one Rh vacancy", "searched": {"PET-MAD": {"starts": 20, "forms": 7, "paths": 21}, "r²SCAN": {"forms": 5, "paths": 2, "further_tops_looked_at": 3}}, "forms": [{"form": "A", "Ta": {"neighbours_A": {"Rh": [2.67, 2.67, 2.67, 2.67, 2.69, 2.69, 2.7, 2.7, 2.7, 2.71, 2.71, 2.74]}, "next_atom_beyond_those_A": 3.77, "Voronoi_volume_A3": 13.8, "from_the_nearest_Rh_site_A": 0.05, "Bader_charge_e": 1.63}, "emptiest_Rh_site_before_it_was_emptied": {"neighbours_A": {"Rh": [2.69, 2.69, 2.69, 2.69, 2.69, 2.69, 2.69, 2.69, 2.69, 2.69, 2.69, 2.69]}, "next_atom_beyond_those_A": 3.8, "Voronoi_volume_A3": 13.7}, "nearest_atom_to_that_site_now_A": 2.63, "Ta_to_that_A": 5.33, "over_the_lowest_form_eV": {"r²SCAN": 0.0}}, {"form": "B", "Ta": {"neighbours_A": {"Rh": [2.69, 2.69, 2.69, 2.69, 2.69, 2.69, 2.69, 2.69, 2.69, 2.69, 2.69, 2.69]}, "next_atom_beyond_those_A": 3.8, "Voronoi_volume_A3": 13.8, "from_the_nearest_Rh_site_A": 0.0, "Bader_charge_e": 1.63}, "emptiest_Rh_site_before_it_was_emptied": {"neighbours_A": {"Rh": [2.69, 2.69, 2.69, 2.69, 2.69, 2.69, 2.69, 2.69, 2.69, 2.69, 2.69, 2.69]}, "next_atom_beyond_those_A": 3.8, "Voronoi_volume_A3": 13.7}, "nearest_atom_to_that_site_now_A": 2.62, "Ta_to_that_A": 7.11, "over_the_lowest_form_eV": {"r²SCAN": 0.07}}, {"form": "C", "Ta": {"neighbours_A": {"Rh": [2.63, 2.63, 2.63, 2.63, 2.69, 2.69, 2.72, 2.72, 2.72, 2.72, 2.74]}, "next_atom_beyond_those_A": 3.7, "Voronoi_volume_A3": 14.8, "from_the_nearest_Rh_site_A": 0.08, "Bader_charge_e": 1.62}, "emptiest_Rh_site_before_it_was_emptied": {"neighbours_A": {"Rh": [2.69, 2.69, 2.69, 2.69, 2.69, 2.69, 2.69, 2.69, 2.69, 2.69, 2.69, 2.69]}, "next_atom_beyond_those_A": 3.8, "Voronoi_volume_A3": 13.7}, "nearest_atom_to_that_site_now_A": 2.6, "Ta_to_that_A": 2.6, "over_the_lowest_form_eV": {"r²SCAN": 0.15}}, {"form": "D", "Ta": {"neighbours_A": {"Rh": [2.68, 2.68, 2.68, 2.68, 2.69, 2.69, 2.69, 2.69, 2.69, 2.69, 2.71, 2.71]}, "next_atom_beyond_those_A": 3.79, "Voronoi_volume_A3": 13.8, "from_the_nearest_Rh_site_A": 0.0, "Bader_charge_e": 1.62}, "emptiest_Rh_site_before_it_was_emptied": {"neighbours_A": {"Rh": [2.69, 2.69, 2.69, 2.69, 2.69, 2.69, 2.69, 2.69, 2.69, 2.69, 2.69, 2.69]}, "next_atom_beyond_those_A": 3.8, "Voronoi_volume_A3": 13.7}, "nearest_atom_to_that_site_now_A": 2.64, "Ta_to_that_A": 4.65, "over_the_lowest_form_eV": {"r²SCAN": 0.18}}], "lowest_form_over_the_lowest_state_of_Ta_here_eV": {"r²SCAN": 1.7, "PBEsol": 1.94, "RPBE": 1.59}, "main_hops": [{"hop": 1, "between_forms": ["C", "C"], "atoms_that_move_A": [["Ta", 2.52]], "Ta_at_the_top": {"neighbours_A": {"Rh": [2.45, 2.45, 2.45, 2.45, 2.92, 2.92, 2.92, 2.92]}, "next_atom_beyond_those_A": 3.52, "Voronoi_volume_A3": 17.2, "Bader_charge_e": 1.61}, "top_over_its_two_ends_eV": {"r²SCAN": [1.72, 1.72]}, "top_over_the_lowest_form_eV": {"r²SCAN": 1.88}}, {"hop": 2, "between_forms": ["C", "D"], "atoms_that_move_A": [["Rh", 2.62]], "Rh_at_the_top": {"neighbours_A": {"Rh": [2.46, 2.47, 2.47, 2.47, 2.88, 2.89, 2.9, 2.93]}, "next_atom_beyond_those_A": 3.48, "Voronoi_volume_A3": 17.2, "Bader_charge_e": 0.06}, "top_over_its_two_ends_eV": {"r²SCAN": [1.86, 1.83]}, "top_over_the_lowest_form_eV": {"r²SCAN": 2.01}}], "lowest_route_in_any_direction": {"hops_in_a_repeat": 7, "repeat_A": 2.69, "highest_hop": 2, "migration_barrier_eV": {"r²SCAN": 2.01, "PBEsol": 2.12, "RPBE": 1.86}}}, {"defect": "Ta as an interstitial, or on a site beside an interstitial Rh atom", "not_calculated": "The learned potential put this defect's forms, and any routes that it found, over 1 eV above another's."}], "at_the_boundary": [{"defect": "Ta on a site", "searched": {"PET-MAD": {"starts": 36, "forms": 20}, "r²SCAN": {"forms": 10}}, "forms": [{"form": "A", "Ta": {"height_A": 2.89, "neighbours_A": {"Rh": [2.63, 2.64, 2.64, 2.65, 2.67, 2.69, 2.72, 2.73, 2.73, 2.75, 2.75, 2.76]}, "next_atom_beyond_those_A": 3.74, "Voronoi_volume_A3": 13.8, "from_the_nearest_Rh_site_A": 0.08, "Bader_charge_e": 1.63}, "over_the_lowest_form_eV": {"r²SCAN": 0.0}}], "lowest_form_over_the_lowest_state_of_Ta_here_eV": {"r²SCAN": 0.0, "PBEsol": 0.0, "RPBE": 0.0}}, {"defect": "Ta in place of Rh, with one Rh vacancy", "searched": {"PET-MAD": {"starts": 292, "forms": 392, "paths": 1007}, "r²SCAN": {"forms": 63, "paths": 38, "further_tops_looked_at": 30}}, "forms": [{"form": "A", "Ta": {"height_A": 0.8, "neighbours_A": {"Rh": [2.52, 2.53, 2.54, 2.59, 2.65, 2.76, 2.79, 2.82, 2.83, 3.11]}, "next_atom_beyond_those_A": 3.6, "Voronoi_volume_A3": 15.8, "from_the_nearest_Rh_site_A": 1.31, "Bader_charge_e": 1.61}, "emptiest_Rh_site_before_it_was_emptied": {"height_A": 1.15, "neighbours_A": {"Rh": [2.46, 2.63, 2.64, 2.64, 2.65, 2.66, 2.66, 2.7, 2.72, 2.78]}, "next_atom_beyond_those_A": 3.42, "Voronoi_volume_A3": 14.5}, "nearest_atom_to_that_site_now_A": 1.5, "Ta_to_that_A": 1.5, "over_the_lowest_form_eV": {"r²SCAN": 0.0}}, {"form": "B", "Ta": {"height_A": 0.8, "neighbours_A": {"Rh": [2.52, 2.53, 2.54, 2.59, 2.65, 2.76, 2.79, 2.82, 2.83, 3.11]}, "next_atom_beyond_those_A": 3.58, "Voronoi_volume_A3": 15.8, "from_the_nearest_Rh_site_A": 1.33, "Bader_charge_e": 1.61}, "emptiest_Rh_site_before_it_was_emptied": {"height_A": 1.15, "neighbours_A": {"Rh": [2.46, 2.63, 2.64, 2.64, 2.65, 2.66, 2.66, 2.7, 2.72, 2.78]}, "next_atom_beyond_those_A": 3.43, "Voronoi_volume_A3": 14.5}, "nearest_atom_to_that_site_now_A": 1.48, "Ta_to_that_A": 1.48, "over_the_lowest_form_eV": {"r²SCAN": 0.0}}, {"form": "C", "Ta": {"height_A": 0.8, "neighbours_A": {"Rh": [2.52, 2.53, 2.53, 2.58, 2.65, 2.76, 2.79, 2.82, 2.83, 3.11]}, "next_atom_beyond_those_A": 3.6, "Voronoi_volume_A3": 15.8, "from_the_nearest_Rh_site_A": 1.33, "Bader_charge_e": 1.61}, "emptiest_Rh_site_before_it_was_emptied": {"height_A": 1.15, "neighbours_A": {"Rh": [2.46, 2.63, 2.64, 2.64, 2.65, 2.66, 2.66, 2.7, 2.73, 2.78]}, "next_atom_beyond_those_A": 3.42, "Voronoi_volume_A3": 14.5}, "nearest_atom_to_that_site_now_A": 1.48, "Ta_to_that_A": 1.48, "over_the_lowest_form_eV": {"r²SCAN": 0.02}}, {"form": "D", "Ta": {"height_A": 1.09, "neighbours_A": {"Rh": [2.5, 2.55, 2.62, 2.67, 2.68, 2.73, 2.74, 2.76, 2.79, 2.84]}, "next_atom_beyond_those_A": 3.24, "Voronoi_volume_A3": 15.1, "from_the_nearest_Rh_site_A": 0.2, "Bader_charge_e": 1.61}, "emptiest_Rh_site_before_it_was_emptied": {"height_A": 1.15, "neighbours_A": {"Rh": [2.47, 2.63, 2.64, 2.64, 2.65, 2.66, 2.66, 2.7, 2.72, 2.77]}, "next_atom_beyond_those_A": 3.42, "Voronoi_volume_A3": 14.5}, "nearest_atom_to_that_site_now_A": 1.53, "Ta_to_that_A": 3.93, "host_atoms_well_off_their_sites": 1, "over_the_lowest_form_eV": {"r²SCAN": 0.15}}, {"form": "E", "Ta": {"height_A": 0.81, "neighbours_A": {"Rh": [2.58, 2.63, 2.66, 2.7, 2.74, 2.76, 2.78, 2.81, 2.87, 2.88, 2.94]}, "next_atom_beyond_those_A": 3.65, "Voronoi_volume_A3": 15.9, "from_the_nearest_Rh_site_A": 0.41, "Bader_charge_e": 1.61}, "emptiest_Rh_site_before_it_was_emptied": {"height_A": 1.15, "neighbours_A": {"Rh": [2.46, 2.63, 2.64, 2.64, 2.65, 2.66, 2.66, 2.7, 2.73, 2.77]}, "next_atom_beyond_those_A": 3.43, "Voronoi_volume_A3": 14.5}, "nearest_atom_to_that_site_now_A": 1.61, "Ta_to_that_A": 2.12, "host_atoms_well_off_their_sites": 1, "over_the_lowest_form_eV": {"r²SCAN": 0.19}}, {"form": "F", "Ta": {"height_A": 0.82, "neighbours_A": {"Rh": [2.58, 2.63, 2.66, 2.69, 2.74, 2.76, 2.78, 2.81, 2.87, 2.88, 2.95]}, "next_atom_beyond_those_A": 3.66, "Voronoi_volume_A3": 15.9, "from_the_nearest_Rh_site_A": 0.4, "Bader_charge_e": 1.61}, "emptiest_Rh_site_before_it_was_emptied": {"height_A": 1.15, "neighbours_A": {"Rh": [2.46, 2.63, 2.64, 2.64, 2.65, 2.66, 2.66, 2.7, 2.73, 2.78]}, "next_atom_beyond_those_A": 3.42, "Voronoi_volume_A3": 14.5}, "nearest_atom_to_that_site_now_A": 1.64, "Ta_to_that_A": 2.13, "host_atoms_well_off_their_sites": 1, "over_the_lowest_form_eV": {"r²SCAN": 0.2}}, {"form": "G", "Ta": {"height_A": 1.08, "neighbours_A": {"Rh": [2.46, 2.62, 2.63, 2.64, 2.65, 2.66, 2.66, 2.67, 2.7, 2.73]}, "next_atom_beyond_those_A": 3.67, "Voronoi_volume_A3": 14.3, "from_the_nearest_Rh_site_A": 0.18, "Bader_charge_e": 1.58}, "emptiest_Rh_site_before_it_was_emptied": {"height_A": 1.15, "neighbours_A": {"Rh": [2.46, 2.63, 2.64, 2.64, 2.65, 2.66, 2.66, 2.7, 2.73, 2.78]}, "next_atom_beyond_those_A": 3.42, "Voronoi_volume_A3": 14.5}, "nearest_atom_to_that_site_now_A": 1.57, "Ta_to_that_A": 3.48, "host_atoms_well_off_their_sites": 1, "over_the_lowest_form_eV": {"r²SCAN": 0.27}}], "lowest_form_over_the_lowest_state_of_Ta_here_eV": {"r²SCAN": 1.25, "PBEsol": 1.32, "RPBE": 1.16}, "main_hops": [{"hop": 1, "between_forms": ["F", "E"], "atoms_that_move_A": [["Ta", 1.76], ["Rh", 1.07], ["Rh", 1.03]], "Ta_at_the_top": {"height_A": 0.02, "neighbours_A": {"Rh": [2.56, 2.58, 2.67, 2.68, 2.79, 2.89, 3.08, 3.1]}, "next_atom_beyond_those_A": 3.28, "Voronoi_volume_A3": 17.9, "Bader_charge_e": 1.6}, "top_over_its_two_ends_eV": {"r²SCAN": [0.48, 0.49]}, "top_over_the_lowest_form_eV": {"r²SCAN": 0.68}}, {"hop": 2, "between_forms": ["one that isn't listed", "one that isn't listed"], "atoms_that_move_A": [["Rh", 1.97], ["Rh", 1.46], ["Rh", 1.3]], "Rh_at_the_top": {"height_A": 0.0, "neighbours_A": {"Rh": [2.62, 2.63, 2.71, 2.9, 2.98, 2.99, 3.05], "Ta": [2.63]}, "next_atom_beyond_those_A": 3.3, "Voronoi_volume_A3": 18.2, "Bader_charge_e": -0.13}, "top_over_the_lowest_form_eV": {"r²SCAN": 0.7}}, {"hop": 3, "between_forms": ["one that isn't listed", "one that isn't listed"], "atoms_that_move_A": [["Rh", 1.97], ["Rh", 1.45], ["Rh", 1.28]], "Rh_at_the_top": {"height_A": 0.01, "neighbours_A": {"Rh": [2.63, 2.63, 2.71, 2.91, 2.95, 2.98, 3.03], "Ta": [2.63]}, "next_atom_beyond_those_A": 3.32, "Voronoi_volume_A3": 18.2, "Bader_charge_e": -0.14}, "top_over_the_lowest_form_eV": {"r²SCAN": 0.7}}, {"hop": 4, "between_forms": ["D", "G"], "atoms_that_move_A": [["Rh", 1.97], ["Rh", 1.45], ["Rh", 1.28]], "Rh_at_the_top": {"height_A": 0.02, "neighbours_A": {"Rh": [2.63, 2.63, 2.71, 2.93, 2.94, 2.98, 3.03], "Ta": [2.63]}, "next_atom_beyond_those_A": 3.3, "Voronoi_volume_A3": 18.2, "Bader_charge_e": -0.14}, "top_over_its_two_ends_eV": {"r²SCAN": [0.57, 0.45]}, "top_over_the_lowest_form_eV": {"r²SCAN": 0.72}}], "lowest_route_along_[310]": {"hops_in_a_repeat": 35, "repeat_A": {"[310]": 6.01, "[-130]": 6.01}, "highest_hop": 4, "migration_barrier_eV": {"r²SCAN": 0.72, "PBEsol": 0.74, "RPBE": 0.64}}, "lowest_route_along_[-130]": {"hops_in_a_repeat": 35, "repeat_A": {"[310]": 6.01, "[-130]": 6.01}, "highest_hop": 4, "migration_barrier_eV": {"r²SCAN": 0.72, "PBEsol": 0.74, "RPBE": 0.64}}}, {"defect": "Ta as an interstitial, or on a site beside an interstitial Rh atom", "searched": {"PET-MAD": {"starts": 257, "forms": 217, "paths": 1245}, "r²SCAN": {"forms": 35, "paths": 20, "further_tops_looked_at": 31}}, "forms": [{"form": "A", "Ta": {"height_A": 2.84, "neighbours_A": {"Rh": [2.69, 2.69, 2.7, 2.7, 2.78, 2.79, 2.79, 2.8, 2.83, 2.83, 2.83, 2.84]}, "next_atom_beyond_those_A": 3.74, "Voronoi_volume_A3": 15.4, "from_the_nearest_Rh_site_A": 0.17, "Bader_charge_e": 1.62}, "Rh_atom_farthest_off_a_site": {"height_A": 0.67, "neighbours_A": {"Rh": [2.52, 2.56, 2.57, 2.63, 2.65, 2.65, 2.69, 2.7, 2.71, 2.77], "Ta": [2.84]}, "next_atom_beyond_those_A": 3.6, "Voronoi_volume_A3": 14.0, "from_the_nearest_Rh_site_A": 1.24}, "Ta_to_that_A": 2.84, "host_atoms_well_off_their_sites": 6, "over_the_lowest_form_eV": {"r²SCAN": 0.0}}, {"form": "B", "Ta": {"height_A": 1.02, "neighbours_A": {"Rh": [2.57, 2.6, 2.67, 2.69, 2.69, 2.69, 2.7, 2.75, 2.75, 2.79, 2.8]}, "next_atom_beyond_those_A": 3.27, "Voronoi_volume_A3": 14.6, "from_the_nearest_Rh_site_A": 0.15, "Bader_charge_e": 1.63}, "Rh_atom_farthest_off_a_site": {"height_A": 0.68, "neighbours_A": {"Rh": [2.53, 2.56, 2.57, 2.62, 2.65, 2.66, 2.66, 2.71, 2.73, 2.74, 2.85]}, "next_atom_beyond_those_A": 3.61, "Voronoi_volume_A3": 13.9, "from_the_nearest_Rh_site_A": 1.25}, "Ta_to_that_A": 4.56, "host_atoms_well_off_their_sites": 6, "over_the_lowest_form_eV": {"r²SCAN": 0.09}}, {"form": "C", "Ta": {"height_A": 1.02, "neighbours_A": {"Rh": [2.57, 2.6, 2.67, 2.69, 2.69, 2.7, 2.7, 2.75, 2.75, 2.79, 2.8]}, "next_atom_beyond_those_A": 3.27, "Voronoi_volume_A3": 14.6, "from_the_nearest_Rh_site_A": 0.15, "Bader_charge_e": 1.63}, "Rh_atom_farthest_off_a_site": {"height_A": 0.67, "neighbours_A": {"Rh": [2.53, 2.56, 2.57, 2.62, 2.65, 2.65, 2.66, 2.7, 2.72, 2.74, 2.85]}, "next_atom_beyond_those_A": 3.61, "Voronoi_volume_A3": 13.9, "from_the_nearest_Rh_site_A": 1.25}, "Ta_to_that_A": 4.55, "host_atoms_well_off_their_sites": 6, "over_the_lowest_form_eV": {"r²SCAN": 0.11}}, {"form": "D", "Ta": {"height_A": 0.94, "neighbours_A": {"Rh": [2.67, 2.7, 2.72, 2.72, 2.73, 2.79, 2.79, 2.79, 2.79, 2.8, 2.84, 2.86]}, "next_atom_beyond_those_A": 3.7, "Voronoi_volume_A3": 15.3, "from_the_nearest_Rh_site_A": 0.12, "Bader_charge_e": 1.62}, "Rh_atom_farthest_off_a_site": {"height_A": 0.53, "neighbours_A": {"Rh": [2.39, 2.47, 2.47, 2.53, 2.57, 2.58, 2.58, 2.59, 2.65]}, "next_atom_beyond_those_A": 3.14, "Voronoi_volume_A3": 13.1, "from_the_nearest_Rh_site_A": 1.45}, "Ta_to_that_A": 4.47, "host_atoms_well_off_their_sites": 3, "over_the_lowest_form_eV": {"r²SCAN": 0.35}}, {"form": "E", "Ta": {"height_A": 0.94, "neighbours_A": {"Rh": [2.67, 2.7, 2.72, 2.72, 2.73, 2.79, 2.79, 2.79, 2.8, 2.8, 2.82, 2.87]}, "next_atom_beyond_those_A": 3.7, "Voronoi_volume_A3": 15.3, "from_the_nearest_Rh_site_A": 0.12, "Bader_charge_e": 1.63}, "Rh_atom_farthest_off_a_site": {"height_A": 0.53, "neighbours_A": {"Rh": [2.4, 2.47, 2.47, 2.53, 2.57, 2.58, 2.58, 2.59, 2.64]}, "next_atom_beyond_those_A": 3.14, "Voronoi_volume_A3": 13.1, "from_the_nearest_Rh_site_A": 1.43}, "Ta_to_that_A": 4.47, "host_atoms_well_off_their_sites": 3, "over_the_lowest_form_eV": {"r²SCAN": 0.36}}, {"form": "F", "Ta": {"height_A": 0.95, "neighbours_A": {"Rh": [2.38, 2.45, 2.45, 2.56, 2.56, 2.69, 2.7, 2.84, 2.84]}, "next_atom_beyond_those_A": 3.28, "Voronoi_volume_A3": 13.9, "from_the_nearest_Rh_site_A": 1.25, "Bader_charge_e": 1.56}, "Rh_atom_farthest_off_a_site": {"height_A": 0.68, "neighbours_A": {"Rh": [2.51, 2.55, 2.57, 2.64, 2.65, 2.68, 2.7, 2.72, 2.77, 2.83], "Ta": [2.7]}, "next_atom_beyond_those_A": 3.65, "Voronoi_volume_A3": 14.0, "from_the_nearest_Rh_site_A": 1.28}, "Ta_to_that_A": 2.7, "host_atoms_well_off_their_sites": 5, "over_the_lowest_form_eV": {"r²SCAN": 0.49}}, {"form": "G", "Ta": {"height_A": 0.95, "neighbours_A": {"Rh": [2.38, 2.45, 2.45, 2.56, 2.56, 2.69, 2.69, 2.83, 2.84]}, "next_atom_beyond_those_A": 3.29, "Voronoi_volume_A3": 13.9, "from_the_nearest_Rh_site_A": 1.26, "Bader_charge_e": 1.56}, "Rh_atom_farthest_off_a_site": {"height_A": 0.68, "neighbours_A": {"Rh": [2.51, 2.55, 2.57, 2.64, 2.65, 2.68, 2.71, 2.71, 2.77, 2.83], "Ta": [2.69]}, "next_atom_beyond_those_A": 3.65, "Voronoi_volume_A3": 14.0, "from_the_nearest_Rh_site_A": 1.28}, "Ta_to_that_A": 2.69, "host_atoms_well_off_their_sites": 5, "over_the_lowest_form_eV": {"r²SCAN": 0.49}}], "lowest_form_over_the_lowest_state_of_Ta_here_eV": {"r²SCAN": 1.69, "PBEsol": 1.72, "RPBE": 1.52}, "main_hops": [{"hop": 1, "between_forms": ["one that isn't listed", "one that isn't listed"], "atoms_that_move_A": [["Rh", 1.67], ["Rh", 1.37], ["Rh", 1.14], ["Rh", 0.84]], "Rh_at_the_top": {"height_A": 0.03, "neighbours_A": {"Rh": [2.36, 2.36, 2.41, 2.43, 2.47, 2.5, 2.52, 2.53, 2.91, 2.99]}, "next_atom_beyond_those_A": 3.83, "Voronoi_volume_A3": 12.0, "Bader_charge_e": -0.05}, "top_over_the_lowest_form_eV": {"r²SCAN": 1.13}}, {"hop": 2, "between_forms": ["one that isn't listed", "one that isn't listed"], "atoms_that_move_A": [["Rh", 1.74], ["Rh", 1.39], ["Rh", 1.24], ["Rh", 1.17], ["Ta", 1.16], ["Rh", 1.08], ["Rh", 1.05], ["Rh", 0.86]], "Ta_at_the_top": {"height_A": 0.92, "neighbours_A": {"Rh": [2.55, 2.64, 2.67, 2.67, 2.73, 2.74, 2.74, 2.81, 2.82, 2.88, 2.92, 3.03, 3.25]}, "next_atom_beyond_those_A": 3.73, "Voronoi_volume_A3": 14.9, "Bader_charge_e": 1.61}, "top_over_the_lowest_form_eV": {"r²SCAN": 1.13}}, {"hop": 3, "between_forms": ["D", "G"], "atoms_that_move_A": [["Rh", 1.74], ["Rh", 1.4], ["Rh", 1.24], ["Rh", 1.17], ["Ta", 1.16], ["Rh", 1.09], ["Rh", 1.06], ["Rh", 0.85]], "Ta_at_the_top": {"height_A": 0.92, "neighbours_A": {"Rh": [2.55, 2.64, 2.67, 2.67, 2.73, 2.74, 2.74, 2.81, 2.83, 2.88, 2.92, 3.03, 3.25]}, "next_atom_beyond_those_A": 3.73, "Voronoi_volume_A3": 14.9, "Bader_charge_e": 1.61}, "top_over_its_two_ends_eV": {"r²SCAN": [0.79, 0.66]}, "top_over_the_lowest_form_eV": {"r²SCAN": 1.14}}, {"hop": 4, "between_forms": ["F", "E"], "atoms_that_move_A": [["Rh", 1.73], ["Rh", 1.41], ["Rh", 1.23], ["Rh", 1.18], ["Ta", 1.15], ["Rh", 1.12], ["Rh", 1.08], ["Rh", 0.83]], "Ta_at_the_top": {"height_A": 0.92, "neighbours_A": {"Rh": [2.55, 2.65, 2.67, 2.67, 2.73, 2.74, 2.74, 2.81, 2.82, 2.87, 2.92, 3.02, 3.26]}, "next_atom_beyond_those_A": 3.73, "Voronoi_volume_A3": 15.0, "Bader_charge_e": 1.61}, "top_over_its_two_ends_eV": {"r²SCAN": [0.68, 0.8]}, "top_over_the_lowest_form_eV": {"r²SCAN": 1.16}}], "lowest_route_along_[310]": {"hops_in_a_repeat": 10, "repeat_A": {"[310]": 6.01, "[-130]": 0.0}, "highest_hop": 3, "migration_barrier_eV": {"r²SCAN": 1.14, "PBEsol": 1.21, "RPBE": 1.03}}, "lowest_route_along_[-130]": {"hops_in_a_repeat": 17, "repeat_A": {"[310]": 0.0, "[-130]": 6.01}, "highest_hop": 4, "migration_barrier_eV": {"r²SCAN": 1.16, "PBEsol": 1.23, "RPBE": 1.05}}}], "result": {"in the perfect crystal": {"carried_in_r²SCAN_by": "Ta in place of Rh, with one Rh vacancy", "activation_energy_eV": {"r²SCAN": 3.71, "PBEsol": 4.05, "RPBE": 3.45}}, "along [310]": {"carried_in_r²SCAN_by": "Ta in place of Rh, with one Rh vacancy", "activation_energy_eV": {"r²SCAN": 1.97, "PBEsol": 2.06, "RPBE": 1.8}}, "along [-130]": {"carried_in_r²SCAN_by": "Ta in place of Rh, with one Rh vacancy", "activation_energy_eV": {"r²SCAN": 1.97, "PBEsol": 2.06, "RPBE": 1.8}}, "segregation_energy_eV_negative_if_bound": {"r²SCAN": -0.18, "PBEsol": -0.19, "RPBE": -0.17}, "easiest_top_over_the_lowest_state_in_the_perfect_crystal_eV": {"r²SCAN": 1.78, "PBEsol": 1.87, "RPBE": 1.63}, "easiest_direction_less_the_perfect_crystal_eV": {"r²SCAN": -1.74, "PBEsol": -1.99, "RPBE": -1.65}, "agreement": "The methods agree on the sign. In r²SCAN, PBEsol and RPBE the activation energy is lower along the boundary. They span 0.34 eV, or 17% of the largest.", "with_the_segregation_energy_counted": {"about": "That difference plus the segregation energy is the change in the activation energy of the flux of Ta, while it's dilute and in equilibrium with the perfect crystal. A strongly bound one soon fills its sites, and then gains less.", "easiest_direction_less_the_perfect_crystal_eV": {"r²SCAN": -1.93, "PBEsol": -2.19, "RPBE": -1.82}, "agreement": "The methods agree on the sign. In r²SCAN, PBEsol and RPBE that flux has a lower activation energy along the boundary. They span 0.37 eV, or 17% of the largest."}, "log10_rates": {"about": "The common logarithm of (kT/h) exp(−E/kT), per second, with that activation energy as E. The prefactor is assumed, and entropies and correlation are left out, so it may be off by a few powers of ten.", "at_100_C": {"easiest direction": {"r²SCAN": -13.7, "PBEsol": -14.9, "RPBE": -11.4, "spread": 3.5}, "perfect crystal": {"r²SCAN": -37.2, "PBEsol": -41.8, "RPBE": -33.7, "spread": 8.1}}, "at_400_C": {"easiest direction": {"r²SCAN": -1.6, "PBEsol": -2.3, "RPBE": -0.3, "spread": 2.0}, "perfect crystal": {"r²SCAN": -14.6, "PBEsol": -17.2, "RPBE": -12.7, "spread": 4.5}}}}, "structures": {"of": "Ta in place of Rh, with one Rh vacancy, at the boundary, relaxed in r²SCAN", "cell_A": [[6.0093, 6.0093, 0.0], [-6.0093, 6.0093, 0.0], [-1.7949, 2.9904, 29.013]], "boundary_at_z_A": 14.51, "symbols": "Rh Rh Rh Rh Rh Rh Rh Rh Rh Rh Rh Rh Rh Rh Rh Rh Rh Rh Rh Rh Rh Rh Rh Rh Rh Rh Rh Rh Rh Rh Rh Rh Rh Rh Rh Rh Rh Rh Rh Rh Rh Rh Rh Rh Rh Rh Rh Rh Rh Rh Rh Rh Rh Rh Rh Rh Rh Rh Rh Rh Rh Rh Rh Rh Rh Rh Rh Rh Rh Rh Rh Rh Rh Rh Rh Rh Rh Rh Rh Rh Rh Rh Rh Rh Rh Rh Rh Rh Rh Rh Rh Rh Rh Rh Rh Rh Rh Rh Rh Rh Rh Rh Rh Rh Rh Rh Rh Rh Rh Rh Rh Rh Rh Rh Rh Rh Rh Rh Rh Rh Rh Rh Rh Rh Rh Rh Rh Rh Rh Rh Rh Rh Rh Rh Rh Rh Rh Rh Rh Rh Rh Rh Rh Rh Rh Rh Rh Rh Ta", "lowest_form_A": [[1.2, 3.61, 0.05], [4.21, 0.6, 1.85], [1.78, 5.39, 2.1], [0.62, 1.82, 2.1], [5.42, 4.19, 2.1], [2.99, 3.03, 2.1], [1.83, 5.38, 28.81], [4.2, 4.18, 28.82], [0.62, 3.02, 28.82], [2.99, 7.82, 28.82], [1.2, 9.62, 0.05], [4.21, 6.61, 1.85], [1.78, 11.4, 2.1], [0.62, 7.83, 2.1], [5.42, 10.2, 2.1], [2.99, 9.04, 2.1], [1.83, 11.4, 28.81], [4.2, 10.19, 28.82], [0.62, 9.03, 28.82], [2.99, 13.83, 28.82], [4.78, 2.38, 3.92], [3.59, 4.81, 3.92], [2.39, 1.19, 3.92], [-0.04, 6.0, 3.92], [1.18, 3.6, 3.96], [5.36, 4.19, 5.84], [0.55, 1.78, 5.84], [2.97, 2.99, 5.84], [4.16, 6.59, 5.84], [1.76, 5.4, 5.84], [4.75, 2.38, 7.74], [-0.07, 5.98, 7.75], [2.34, 1.19, 7.74], [3.53, 4.78, 7.74], [1.13, 3.58, 7.74], [4.12, 6.57, 9.65], [1.72, 5.38, 9.66], [0.51, 1.77, 9.65], [5.32, 4.19, 9.66], [2.9, 2.99, 9.65], [4.67, 2.38, 11.53], [-0.13, 6.0, 11.5], [2.32, 7.16, 11.57], [3.49, 4.77, 11.59], [1.1, 3.56, 11.56], [2.8, 2.89, 13.67], [-0.74, 4.17, 13.39], [0.44, 1.78, 13.37], [4.09, 6.57, 13.72], [1.63, 5.37, 13.44], [4.86, 2.46, 15.44], [1.73, 7.09, 15.46], [0.22, 4.82, 15.62], [-0.42, 6.66, 17.39], [0.74, 3.04, 17.44], [4.32, 4.22, 17.56], [3.16, 7.83, 17.46], [1.98, 5.42, 17.5], [2.51, 3.61, 19.37], [0.1, 4.83, 19.36], [3.73, 6.05, 19.38], [-1.08, 2.44, 19.38], [1.3, 7.25, 19.36], [4.3, 4.22, 21.26], [3.11, 7.84, 21.26], [0.69, 3.03, 21.27], [1.9, 5.44, 21.26], [-0.51, 6.63, 21.27], [-1.14, 2.42, 23.18], [2.47, 3.62, 23.17], [0.08, 4.82, 23.17], [1.27, 7.23, 23.17], [3.68, 6.02, 23.17], [-0.55, 6.62, 25.08], [3.06, 7.81, 25.07], [4.26, 4.21, 25.07], [0.64, 3.01, 25.08], [1.85, 5.42, 25.07], [2.43, 3.61, 26.96], [3.65, 6.01, 27.0], [0.02, 4.82, 26.99], [1.22, 7.21, 26.99], [-1.17, 8.4, 26.99], [4.78, 8.39, 3.92], [3.59, 10.82, 3.92], [2.39, 7.2, 3.92], [-0.04, 12.02, 3.92], [1.18, 9.61, 3.96], [5.35, 10.2, 5.84], [0.55, 7.79, 5.83], [2.96, 9.0, 5.84], [4.16, 12.6, 5.84], [1.76, 11.42, 5.84], [4.74, 8.38, 7.74], [-0.07, 11.99, 7.74], [2.33, 7.2, 7.74], [3.53, 10.79, 7.74], [1.13, 9.6, 7.75], [4.11, 12.59, 9.63], [1.7, 11.38, 9.65], [0.52, 7.79, 9.65], [5.32, 10.19, 9.64], [2.92, 8.99, 9.64], [4.69, 8.37, 11.53], [-0.13, 11.99, 11.59], [2.29, 13.17, 11.54], [3.49, 10.78, 11.55], [1.11, 9.58, 11.54], [2.9, 8.95, 13.37], [-0.74, 10.14, 13.38], [0.46, 7.8, 13.38], [4.12, 12.61, 13.34], [1.71, 11.39, 13.56], [4.9, 8.46, 15.48], [1.41, 13.29, 15.6], [3.73, 12.03, 15.67], [0.06, 10.98, 15.61], [2.49, 9.67, 15.68], [-0.5, 12.68, 17.45], [0.7, 9.03, 17.42], [4.35, 10.23, 17.45], [3.14, 13.88, 17.44], [1.9, 11.47, 17.48], [2.51, 9.64, 19.36], [0.13, 10.85, 19.38], [3.73, 12.05, 19.35], [-1.07, 8.4, 19.36], [1.31, 13.26, 19.36], [4.3, 10.25, 21.26], [3.09, 13.83, 21.27], [0.7, 9.03, 21.27], [1.9, 11.43, 21.26], [-0.5, 12.63, 21.28], [-1.14, 8.43, 23.17], [2.48, 9.63, 23.17], [0.08, 10.82, 23.17], [1.27, 13.24, 23.18], [3.68, 12.03, 23.18], [-0.55, 12.62, 25.07], [3.06, 13.82, 25.07], [4.26, 10.23, 25.08], [0.64, 9.02, 25.08], [1.85, 11.43, 25.08], [2.43, 9.61, 26.96], [3.65, 12.02, 26.99], [0.02, 10.83, 26.99], [1.22, 13.22, 26.99], [-1.17, 14.41, 26.99], [3.31, 4.74, 15.3]], "top_of_the_easiest_route_A": [[1.2, 3.61, 0.05], [4.21, 0.6, 1.85], [1.78, 5.39, 2.1], [0.62, 1.82, 2.1], [5.42, 4.19, 2.1], [2.99, 3.03, 2.1], [1.83, 5.38, 28.81], [4.2, 4.18, 28.82], [0.62, 3.02, 28.82], [2.99, 7.82, 28.82], [1.2, 9.62, 0.05], [4.21, 6.61, 1.85], [1.78, 11.4, 2.1], [0.62, 7.83, 2.1], [5.42, 10.2, 2.1], [2.99, 9.04, 2.1], [1.83, 11.4, 28.81], [4.2, 10.19, 28.82], [0.62, 9.03, 28.82], [2.99, 13.83, 28.82], [4.79, 2.38, 3.92], [3.6, 4.81, 3.92], [2.4, 1.18, 3.92], [-0.03, 6.0, 3.92], [1.19, 3.59, 3.96], [5.37, 4.18, 5.83], [0.57, 1.76, 5.83], [2.98, 2.98, 5.84], [4.18, 6.58, 5.84], [1.78, 5.39, 5.84], [4.77, 2.36, 7.74], [-0.04, 5.96, 7.74], [2.36, 1.16, 7.74], [3.54, 4.77, 7.74], [1.15, 3.56, 7.74], [4.14, 6.53, 9.63], [1.75, 5.34, 9.65], [0.56, 1.75, 9.65], [5.35, 4.14, 9.65], [2.96, 2.94, 9.62], [4.7, 2.31, 11.52], [-0.08, 5.93, 11.54], [2.32, 7.12, 11.56], [3.52, 4.73, 11.58], [1.15, 3.56, 11.59], [2.99, 2.76, 13.44], [0.51, 1.76, 13.35], [4.2, 6.57, 13.35], [1.75, 5.34, 13.58], [4.88, 2.51, 15.49], [1.33, 7.31, 15.62], [3.66, 6.06, 15.67], [0.06, 4.93, 15.67], [2.45, 3.71, 15.67], [-0.55, 6.71, 17.44], [0.67, 3.06, 17.45], [4.3, 4.26, 17.47], [3.1, 7.9, 17.45], [1.89, 5.5, 17.51], [2.47, 3.66, 19.37], [0.06, 4.87, 19.36], [3.69, 6.08, 19.37], [-1.12, 2.47, 19.36], [1.26, 7.29, 19.36], [4.27, 4.26, 21.26], [3.05, 7.85, 21.27], [0.66, 3.06, 21.27], [1.87, 5.45, 21.26], [-0.53, 6.66, 21.27], [-1.16, 2.44, 23.17], [2.45, 3.64, 23.18], [0.05, 4.84, 23.18], [1.25, 7.25, 23.18], [3.65, 6.04, 23.17], [-0.57, 6.63, 25.07], [3.04, 7.83, 25.08], [4.25, 4.23, 25.08], [0.62, 3.02, 25.08], [1.84, 5.44, 25.08], [2.42, 3.61, 26.96], [3.64, 6.02, 27.0], [0.01, 4.83, 27.0], [1.21, 7.22, 26.99], [-1.18, 8.41, 27.0], [4.79, 8.38, 3.92], [3.6, 10.81, 3.92], [2.4, 7.19, 3.92], [-0.03, 12.01, 3.92], [1.19, 9.6, 3.96], [5.37, 10.18, 5.84], [0.57, 7.78, 5.84], [2.99, 8.98, 5.84], [4.18, 12.59, 5.84], [1.78, 11.39, 5.84], [4.78, 8.36, 7.75], [-0.05, 11.96, 7.75], [2.37, 7.19, 7.74], [3.56, 10.77, 7.74], [1.15, 9.57, 7.73], [4.15, 12.55, 9.64], [1.72, 11.37, 9.62], [0.56, 7.77, 9.63], [5.36, 10.17, 9.65], [2.94, 8.97, 9.65], [4.74, 8.37, 11.52], [-0.04, 11.94, 11.54], [2.35, 13.13, 11.56], [3.54, 10.78, 11.58], [1.13, 9.53, 11.57], [2.91, 8.88, 13.39], [0.11, 10.92, 15.63], [-0.68, 10.12, 13.38], [6.36, 13.66, 13.39], [1.74, 11.32, 13.53], [4.9, 8.48, 15.42], [3.99, 12.25, 14.53], [1.43, 13.23, 15.59], [2.55, 9.82, 15.64], [-0.5, 12.7, 17.46], [0.69, 9.1, 17.45], [4.29, 10.3, 17.47], [3.11, 13.87, 17.44], [1.92, 11.52, 17.48], [2.48, 9.67, 19.37], [0.08, 10.88, 19.36], [3.69, 12.09, 19.37], [-1.12, 8.48, 19.37], [1.27, 13.29, 19.37], [4.26, 10.26, 21.27], [3.07, 13.87, 21.27], [0.66, 9.07, 21.27], [1.86, 11.47, 21.27], [-0.55, 12.68, 21.27], [-1.16, 8.45, 23.17], [2.45, 9.65, 23.17], [0.05, 10.86, 23.18], [1.25, 13.26, 23.18], [3.65, 12.05, 23.18], [-0.57, 12.64, 25.08], [3.04, 13.84, 25.07], [4.25, 10.24, 25.08], [0.62, 9.03, 25.08], [1.83, 11.45, 25.08], [2.42, 9.62, 26.96], [3.64, 12.03, 27.0], [0.02, 10.84, 27.0], [1.21, 13.22, 26.99], [-1.18, 14.42, 26.99], [-0.76, 4.2, 13.43]]}, "notes_on_the_results": {"doubts": ["For Ta as an interstitial, or on a site beside an interstitial Rh atom, at the boundary: its highest hop along [310] moves 8 atoms at once, by 9.7 Å in all, in a cell only 8.5 Å wide, so its barrier may depend on that width.", "For Ta as an interstitial, or on a site beside an interstitial Rh atom, at the boundary: its highest hop along [-130] moves 8 atoms at once, by 9.7 Å in all, in a cell only 8.5 Å wide, so its barrier may depend on that width."]}, "run_times": ["search for forms and paths on the learned potential PET-MAD, 29 runs (107 to 151 atoms): 2 to 3,156 s each on 8 vCPUs (AMD EPYC, Intel Xeon).", "search for forms and paths on the learned potential PET-MAD, 2 runs (149 to 151 atoms): 6,658 to 8,590 s each on 16 vCPUs (AMD EPYC).", "force constants on the learned potential PET-MAD, from which DFT's optimiser starts, 51 runs (149 to 151 atoms): 37 to 291 s each on 8 vCPUs (AMD EPYC, Intel Xeon).", "r²SCAN relaxations of forms, paths and saddles in the DFT code, 57 runs (149 to 151 atoms): 16 to 201 s each on one H100.", "r²SCAN single point, with a search for lower electronic states, in the DFT code, 30 runs (107 to 151 atoms): 33 to 91 s each on one H100.", "PBEsol stresses of the perfect crystal, for its lattice, in the DFT code (1 atoms): 6 s on 16 vCPUs (AMD EPYC).", "PBEsol single point, with a search for lower electronic states, in the DFT code, 10 runs (149 to 151 atoms): 29 to 43 s each on one H100.", "RPBE stresses of the perfect crystal, for its lattice, in the DFT code (1 atoms): 5 s on 16 vCPUs (AMD EPYC).", "RPBE single point, with a search for lower electronic states, in the DFT code, 10 runs (149 to 151 atoms): 28 to 36 s each on one H100.", "r²SCAN single point, with a search for lower electronic states, in the DFT code, 2 runs (108 to 150 atoms): 39 to 83 s each on one H200.", "PBEsol single point, with a search for lower electronic states, in the DFT code (150 atoms): 30 s on one H200.", "RPBE single point, with a search for lower electronic states, in the DFT code (150 atoms): 29 s on one H200.", "r²SCAN relaxations of forms, paths and saddles in the DFT code, 8 runs (107 to 108 atoms): 324 to 1,545 s each on 8 vCPUs (AMD EPYC 9755, Intel Xeon, Intel Xeon Platinum 8259CL).", "PBEsol single point, with a search for lower electronic states, in the DFT code, 4 runs (107 to 108 atoms): 139 to 606 s each on 8 vCPUs (AMD EPYC, AMD EPYC 9755).", "RPBE single point, with a search for lower electronic states, in the DFT code, 4 runs (107 to 108 atoms): 259 to 507 s each on 8 vCPUs (AMD EPYC, AMD EPYC 9755)."]}